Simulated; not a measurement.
{"material": "Pm-3m NbIr₃(110) on I4/mmm Bi₂O₂Se(103)", "family": "metals on semiconductors and insulators", "design": {"substrate": "Bi2O2Se", "film": "NbIr3", "fit": 1}, "method": "One abrupt interface between two stoichiometric slabs in vacuum, at 0 K, with the film strained to the substrate. Indices are on the axes of each space group's standard setting. Each crystal was relaxed beforehand in r²SCAN+rVV10 in VASP. The learned potential PET-MAD ranked its faces and endings, and with D3 chose the arrangement, and but for magnetic metals and some other magnets set the film's thinning and inner displacements and each slab's far face, which DFT holds as they are. r²SCAN+rVV10 in our DFT code (PAW, 480 eV, dipole correction) relaxed up to 6 Å on each side of the interface, and the same atoms of each slab alone, for up to three pairs of endings. The values are those of the pair with the highest work of separation less the cost of its two cuts, which is the potential's. Band edges are those of the unstrained bulk crystals in HSE06, plus any spin–orbit shift, lined up by the atoms' potentials in each slab's middle, and followed to the interface along any field there. The spin–orbit shifts of Bi₂O₂Se are HSE06's own, on that build. They're how far the whole zone's edges move, against the mean potential, when the coupling is turned on.", "check_against_measurements": {"summary": "The barriers were compared with published measurements on 249 pairs, whatever face was measured and with a pair's two barriers related by its measured gap, and were 0.45 eV off for electrons and 0.53 for holes (root mean square), with the largest misses on wide gaps. Their differences between two substrates under one metal beat predicting none, though for electrons only narrowly without the gaps of over 5 eV, but those between two metals on one substrate didn't: they were 0.44 eV off against 0.38, though 70% of those measured at 0.2 eV or more had the right sign. The works were compared with those of 62 pairs, mostly from liquid drops on ceramics or glass and then raised by 28% (the median by which the solid metals' calculated surface energies exceed their liquids' measured surface tensions), and were 0.76 J/m² too high on average, most of all on nitrides, SiC and diamond, and their differences were worse than predicting none (1.04 against 0.54 J/m²). The dipole is unchecked. Where two metals' barriers were calculated to differ by 0.65 eV or more, the measured difference was typically a third of that, so a ranking of metals is the calculation's, and may not hold in real contacts. The 25 electron barriers that were calculated at 0.6 eV or less, with 1.5 eV or more for holes, were 0.5 eV too low on average. About a fifth of the library was added after this comparison: most of its magnets, ordered alloys and semimetals, every crystal of over 24 atoms, and those with Pr, Nd or a noble gas. Eleven electron barriers with those metals, seven of them Cr's, were then 0.77 eV off, or 0.43 without Cr on BN, which was 2.2 eV too low. Three more were stopped unfinished.", "properties": {"electron barrier": {"bar": "missed, with an error in a change of substrate of 0.63 eV, against a bar of 0.40 and 1.31 for predicting no change", "least_change_taken_as_resolved": "0.65 eV"}, "hole barrier": {"bar": "missed, with an error in a change of substrate of 0.80 eV, against a bar of 0.40 and 1.71 for predicting no change", "least_change_taken_as_resolved": "0.8 eV"}}, "failed": {"a barrier's change between two metals on one substrate": "an error of 0.44 eV, against a bar of 0.40 and 0.38 for predicting no change", "work of separation": "an error in a change of 1.04 J/m², against a bar of 0.45 and 0.54 for predicting no change"}}, "known_limit": "Against measurements of liquid metals on crystals with a gap, this method's works of separation did worse than predicting no change. They are those of ideal, clean faces, and can be many times the measured ones, above all on diamond, SiC and nitrides. Our DFT code often warns that a k-mesh, which is shifted off Γ, lacks the crystal's symmetry. For 107 bulk crystals with that warning, the HSE06 gaps were within 0.1 eV of VASP's. Its effect on the slabs is untested.", "warnings": ["Nothing tests how far the two crystals would react in time, or whether this interface could be grown. Other faces, endings or oxygen contents can give very different values."], "caution": "Some of these results are doubtful; see the notes after them.", "substrate": {"formula": "Bi2O2Se", "space_group": "I4/mmm", "lattice_lengths_A": [3.884, 3.884, 12.224], "face": "(103)", "cells_in_the_ending": 1, "outer_planes_before_relaxing": "O, BiSe at 0.6 Å, Bi at 0.9 Å, O at 1.4 Å", "on_the_relaxed_bare_face": "each element's outermost atom lies at a depth of 0.0 Å for O, 0.6 Å for Bi and 0.8 Å for Se", "hse06_gap_eV": 0.86, "r2scan_rvv10_gap_without_spin_orbit_coupling_eV": 0.85, "spin_orbit_coupling_included": true, "bare_ionisation_energy_eV": 5.48, "bare_electron_affinity_eV": 4.62}, "film": {"formula": "NbIr3", "space_group": "Pm-3m", "lattice_lengths_A": [3.888, 3.888, 3.888], "face": "(110)", "cells_in_the_ending": 1, "outer_planes_before_relaxing": "Ir₂, NbIr at 1.4 Å, Ir₂ at 2.7 Å", "on_the_relaxed_bare_face": "each element's outermost atom lies at a depth of 0.0 Å for Ir and 1.2 Å for Nb", "note": "The lattice lengths are the unstrained crystal's, and the bare levels the strained film's.", "bare_work_function_eV": 4.55}, "fit": "3 cells of NbIr₃(110) on 2 of Bi₂O₂Se(103), with [001] along [010], in 65.6 Å² and 140 atoms; the film is strained by +2.4% and −0.1% in the plane and −0.2% along its normal", "values": {"electron_barrier_eV": null, "hole_barrier_eV": null, "work_of_separation_J_per_m2": 2.41, "shortest_distance_across_A": 2.06, "interface_dipole_eV": null}, "standard_errors": {"electron_barrier_eV": null, "hole_barrier_eV": null, "interface_dipole_eV": null}, "definitions": {"electron_barrier_eV": "The substrate's conduction edge less the Fermi level.", "hole_barrier_eV": "The Fermi level less the substrate's valence edge.", "work_of_separation_J_per_m2": "The energy to part the interface into two relaxed slabs, with the film still strained.", "shortest_distance_across_A": "The shortest distance between an atom of the substrate and one of the film.", "interface_dipole_eV": "How far joining raises the film's levels against the substrate's, from where a common vacuum level puts them.", "standard_errors": "Rough allowances for tied endings, a field in a slab, charge in r²SCAN's bands or a semimetal's gap on the k-mesh. They aren't statistical, and leave out the method's own error."}, "search": ["the learned potential PET-MAD, with D3's dispersion, relaxed 32 placings of 2 pairs of endings, and has a work of separation of 2.39 J/m² for this one", "Bi₂O₂Se ends, before relaxing and in one cell of its face, in O, BiSe at 0.6 Å, Bi at 0.9 Å, O at 1.4 Å", "NbIr₃ ends, before relaxing and in one cell of its face, in Ir₂, NbIr at 1.4 Å, Ir₂ at 2.7 Å"], "other_endings": null, "bonding": "shortest distance across 2.06 Å (Ir–O, the film's atom first); contacts within 1.17 times their covalent radii and 0.7 Å of both atoms' shortest: Ir–O 3.0 per nm² at 2.06–2.26 Å, Ir–Se 7.6 per nm² at 2.48–2.78 Å, Nb–Se 1.5 per nm² at 2.69 Å, Ir–Bi 9.1 per nm² at 2.84–3.02 Å, Nb–Bi 1.5 per nm² at 3.13 Å", "structure": {"cell_A": [[3.884, 0.0, 0.0], [0.0, 16.889, 0.0], [0.0, 0.0, 48.0]], "symbols": "O Bi Se Bi O O Bi Se Bi O O Bi Se Bi O O Bi Se Bi O O Bi Se Bi O O Bi Se Bi O O Bi Se Bi O O Bi Se Bi O O Bi Se Bi O O Bi Se Bi O O Bi Se Bi O O Bi Se Bi O O Bi Se Bi O O Bi Se Bi O O Bi Se Bi O O Bi Se Bi O Nb Ir Ir Ir Nb Ir Ir Ir Nb Ir Ir Ir Nb Ir Ir Ir Nb Ir Ir Ir Nb Ir Ir Ir Nb Ir Ir Ir Nb Ir Ir Ir Nb Ir Ir Ir Nb Ir Ir Ir Nb Ir Ir Ir Nb Ir Ir Ir Nb Ir Ir Ir Nb Ir Ir Ir Nb Ir Ir Ir", "substrate_atoms": 80, "positions_from_the_learned_potential_A": [[1.91, 6.69, 6.54], [1.92, 4.45, 7.06], [3.87, 1.99, 7.33], [3.8, 7.52, 7.37], [3.86, 5.38, 7.87], [1.93, 4.14, 9.26], [1.94, 1.85, 9.66], [1.97, 7.63, 9.89], [3.87, 4.98, 10.21], [3.88, 2.8, 10.68], [1.94, 1.41, 12.04], [3.88, 7.6, 12.58], [1.94, 4.96, 12.75], [3.88, 2.32, 12.91], [3.88, 0.07, 13.45], [3.88, 7.17, 14.86], [3.88, 4.92, 15.39], [1.94, 2.28, 15.56], [1.94, 8.08, 15.73], [1.94, 5.83, 16.26], [3.88, 4.49, 17.67], [3.88, 2.24, 18.2], [3.88, 8.04, 18.37], [1.94, 5.4, 18.54], [1.94, 3.15, 19.07], [3.88, 1.81, 20.48], [1.94, 8.0, 21.01], [3.88, 5.36, 21.18], [1.94, 2.72, 21.35], [1.94, 0.47, 21.89], [1.94, 7.6, 23.28], [1.95, 5.32, 23.79], [0.02, 2.55, 23.94], [1.93, 0.21, 24.11], [0.01, 6.24, 24.59], [1.95, 5.04, 26.02], [1.95, 2.33, 27.32], [0.1, 16.63, 27.26], [0.02, 5.69, 26.81], [3.88, 3.61, 27.37], [3.86, 15.13, 6.54], [3.86, 12.89, 7.06], [1.93, 10.44, 7.33], [1.86, 15.97, 7.37], [1.92, 13.82, 7.87], [3.88, 12.58, 9.26], [3.88, 10.29, 9.66], [0.03, 16.08, 9.89], [1.93, 13.43, 10.21], [1.93, 11.24, 10.68], [3.88, 9.85, 12.04], [1.94, 16.04, 12.58], [3.88, 13.4, 12.75], [1.94, 10.76, 12.91], [1.94, 8.51, 13.45], [1.94, 15.61, 14.86], [1.94, 13.36, 15.39], [3.88, 10.72, 15.56], [3.88, 16.53, 15.73], [3.88, 14.27, 16.26], [1.94, 12.93, 17.67], [1.94, 10.68, 18.2], [1.94, 16.49, 18.37], [3.88, 13.85, 18.54], [3.88, 11.59, 19.07], [1.94, 10.25, 20.48], [3.88, 16.44, 21.01], [1.94, 13.81, 21.18], [3.88, 11.17, 21.35], [3.88, 8.91, 21.89], [0.0, 16.07, 23.3], [0.02, 13.86, 23.85], [1.92, 10.94, 24.02], [3.88, 8.59, 24.06], [1.95, 14.72, 24.67], [0.02, 13.3, 26.06], [3.81, 11.15, 26.86], [2.3, 8.46, 27.98], [1.99, 14.23, 27.0], [1.84, 12.06, 27.59], [2.45, 8.05, 41.46], [2.45, 10.85, 41.46], [0.51, 6.65, 40.33], [0.51, 9.43, 40.33], [2.45, 10.86, 38.88], [2.45, 8.04, 38.89], [0.51, 9.45, 37.51], [0.51, 6.64, 37.52], [2.45, 8.04, 36.14], [2.45, 10.86, 36.14], [0.51, 6.64, 34.77], [0.51, 9.45, 34.77], [2.45, 10.87, 33.36], [2.46, 8.05, 33.41], [0.51, 9.46, 32.04], [0.51, 6.63, 32.06], [2.45, 8.05, 30.66], [2.45, 10.84, 30.67], [0.55, 6.6, 29.4], [0.46, 9.45, 29.34], [2.45, 2.42, 41.46], [2.45, 5.22, 41.46], [0.51, 1.02, 40.33], [0.51, 3.8, 40.33], [2.45, 5.23, 38.88], [2.45, 2.41, 38.89], [0.51, 3.82, 37.51], [0.51, 1.01, 37.52], [2.45, 2.41, 36.14], [2.45, 5.23, 36.14], [0.51, 1.01, 34.77], [0.51, 3.82, 34.77], [2.46, 5.22, 33.37], [2.46, 2.41, 33.41], [0.52, 3.82, 32.04], [0.51, 1.01, 32.05], [2.48, 2.41, 30.63], [2.48, 5.24, 30.68], [0.48, 0.98, 29.38], [0.59, 3.79, 29.39], [2.45, 13.68, 41.46], [2.45, 16.48, 41.46], [0.51, 12.28, 40.33], [0.51, 15.06, 40.33], [2.45, 16.49, 38.88], [2.45, 13.67, 38.89], [0.51, 15.08, 37.51], [0.51, 12.27, 37.52], [2.45, 13.67, 36.14], [2.45, 16.49, 36.14], [0.51, 12.27, 34.77], [0.51, 15.08, 34.77], [2.45, 16.49, 33.37], [2.44, 13.68, 33.4], [0.5, 15.07, 32.03], [0.49, 12.27, 32.04], [2.47, 13.69, 30.6], [2.42, 16.49, 30.7], [0.57, 12.24, 29.38], [0.45, 15.11, 29.35]], "relaxed_positions_A": [[1.91, 6.69, 6.54], [1.92, 4.45, 7.06], [3.87, 1.99, 7.33], [3.8, 7.52, 7.37], [3.86, 5.38, 7.87], [1.93, 4.14, 9.26], [1.94, 1.85, 9.66], [1.97, 7.63, 9.89], [3.87, 4.98, 10.21], [3.88, 2.8, 10.68], [1.94, 1.41, 12.04], [3.88, 7.6, 12.58], [1.94, 4.96, 12.75], [3.88, 2.32, 12.91], [3.88, 0.07, 13.45], [3.88, 7.17, 14.86], [3.88, 4.92, 15.39], [1.94, 2.28, 15.56], [1.94, 8.08, 15.73], [1.94, 5.83, 16.26], [3.88, 4.49, 17.67], [3.88, 2.24, 18.2], [3.88, 8.04, 18.37], [1.94, 5.4, 18.54], [1.94, 3.15, 19.07], [3.88, 1.81, 20.48], [1.94, 8.0, 21.01], [3.88, 5.36, 21.18], [1.94, 2.72, 21.35], [1.94, 0.47, 21.89], [1.95, 7.59, 23.28], [1.96, 5.34, 23.8], [0.01, 2.52, 23.93], [1.95, 0.24, 24.1], [0.02, 6.22, 24.57], [1.97, 5.16, 26.02], [2.23, 2.21, 27.6], [0.18, 16.59, 27.33], [0.05, 5.76, 26.81], [3.95, 3.76, 27.46], [3.86, 15.13, 6.54], [3.86, 12.89, 7.06], [1.93, 10.44, 7.33], [1.86, 15.97, 7.37], [1.92, 13.82, 7.87], [3.88, 12.58, 9.26], [3.88, 10.29, 9.66], [0.03, 16.08, 9.89], [1.93, 13.43, 10.21], [1.93, 11.24, 10.68], [3.88, 9.85, 12.04], [1.94, 16.04, 12.58], [3.88, 13.4, 12.75], [1.94, 10.76, 12.91], [1.94, 8.51, 13.45], [1.94, 15.61, 14.86], [1.94, 13.36, 15.39], [3.88, 10.72, 15.56], [3.88, 16.53, 15.73], [3.88, 14.27, 16.26], [1.94, 12.93, 17.67], [1.94, 10.68, 18.2], [1.94, 16.49, 18.37], [3.88, 13.85, 18.54], [3.88, 11.59, 19.07], [1.94, 10.25, 20.48], [3.88, 16.44, 21.01], [1.94, 13.81, 21.18], [3.88, 11.17, 21.35], [3.88, 8.91, 21.89], [0.01, 16.06, 23.3], [0.03, 13.87, 23.88], [1.93, 10.91, 24.01], [3.89, 8.61, 24.06], [1.96, 14.69, 24.69], [0.05, 13.24, 26.1], [3.84, 11.11, 26.91], [2.19, 8.4, 28.1], [2.01, 14.19, 27.05], [1.84, 12.01, 27.65], [2.39, 8.07, 41.54], [2.39, 10.87, 41.54], [0.45, 6.67, 40.41], [0.45, 9.45, 40.41], [2.39, 10.88, 38.96], [2.39, 8.06, 38.97], [0.45, 9.47, 37.59], [0.45, 6.66, 37.59], [2.39, 8.06, 36.22], [2.39, 10.88, 36.22], [0.45, 6.66, 34.85], [0.45, 9.47, 34.85], [2.39, 10.89, 33.44], [2.39, 8.08, 33.5], [0.44, 9.48, 32.14], [0.44, 6.66, 32.15], [2.41, 8.06, 30.76], [2.38, 10.86, 30.75], [0.52, 6.66, 29.47], [0.37, 9.49, 29.43], [2.39, 2.44, 41.54], [2.39, 5.24, 41.54], [0.45, 1.05, 40.41], [0.45, 3.82, 40.41], [2.39, 5.25, 38.96], [2.39, 2.43, 38.97], [0.45, 3.84, 37.59], [0.45, 1.03, 37.59], [2.39, 2.43, 36.22], [2.39, 5.25, 36.22], [0.45, 1.03, 34.85], [0.45, 3.84, 34.85], [2.4, 5.24, 33.45], [2.39, 2.44, 33.48], [0.45, 3.85, 32.14], [0.45, 1.03, 32.12], [2.38, 2.44, 30.72], [2.43, 5.26, 30.77], [0.36, 1.0, 29.44], [0.55, 3.87, 29.46], [2.39, 13.7, 41.54], [2.39, 16.5, 41.54], [0.45, 12.3, 40.41], [0.45, 15.08, 40.41], [2.39, 16.51, 38.96], [2.39, 13.69, 38.97], [0.45, 15.1, 37.59], [0.45, 12.29, 37.59], [2.39, 13.69, 36.22], [2.39, 16.51, 36.22], [0.45, 12.29, 34.85], [0.45, 15.1, 34.85], [2.38, 16.51, 33.44], [2.38, 13.7, 33.48], [0.44, 15.09, 32.13], [0.44, 12.29, 32.13], [2.42, 13.71, 30.66], [2.36, 16.51, 30.8], [0.5, 12.26, 29.45], [0.4, 15.13, 29.43]], "largest_force_eV_per_A": 0.067}, "notes_on_the_results": {"warnings": ["The Fermi level has reached r²SCAN's own conduction band, whose carriers hold it back, so the barriers are less sure. The edges are read just behind the relaxed atoms.", "The joined cell has rearranged, moving an atom of Se in Bi₂O₂Se by 1.3 Å, and another search could end elsewhere.", "The comparison with measurements had no search of the whole zone, and took every spin–orbit shift from r²SCAN, so it doesn't test how the edges of Bi₂O₂Se are found here."], "why_null": "Values of electron_barrier_eV, hole_barrier_eV, interface_dipole_eV and other_endings that aren't known to be sound are left out."}, "run_times": ["structure search with the learned potential PET-MAD and D3 (140 atoms): 325 s on 16 vCPUs (AMD EPYC).", "r²SCAN+rVV10 potentials and edges of a bulk crystal in our DFT code (5 atoms): 5 s on 16 vCPUs (AMD EPYC).", "HSE06 band edges of a bulk crystal in our DFT code (5 atoms): 6 s on 16 vCPUs (AMD EPYC).", "r²SCAN+rVV10 relaxation of a slab in our DFT code, 5 runs (60 to 140 atoms): 78 to 1,257 s each on 16 vCPUs (AMD EPYC, Intel Xeon).", "r²SCAN+rVV10 single point of a slab in our DFT code, 2 runs (140 atoms): 217 to 258 s each on 60 vCPUs (AMD EPYC).", "r²SCAN+rVV10 single point of a slab in our DFT code, 3 runs (60 to 80 atoms): 52 to 160 s each on 16 vCPUs (AMD EPYC).", "HSE06 band edges of Bi₂O₂Se, at listed points and over the zone, in our DFT code (5 atoms): 14 s on 16 vCPUs (AMD EPYC).", "HSE06 band edges of Bi₂O₂Se over the zone, without and with spin–orbit coupling, each started from r²SCAN, in our DFT code (5 atoms): 34 s on 16 vCPUs (Intel Xeon)."]}